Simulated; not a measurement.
{"material": "amorphous La₄₆Si₃₉Ta₁₅ oxynitride with 39% N", "family": "silicate, aluminate and oxynitride glasses", "design": {"Al": 0, "Mg": 0, "Sr": 0, "La": 46, "Y": 0, "Sc": 0, "Ta": 15, "Ti": 0, "nitrogen": 39}, "nominal_atomic_percent": {"La": 18.08, "Si": 15.33, "Ta": 5.9, "O": 37.02, "N": 23.67}, "method": "One small cell of this glass, which a learned potential quenched from the melt. r²SCAN in the DFT code relaxed the atoms without spin, in a cell whose volume the potential had set, and HSE06 was run on the result. A gap lies between a cell's highest filled and lowest empty levels at Γ, so tail and defect states count. The formation energy is from the elements' crystals and O₂ and N₂ molecules, with no correction. The quench is many orders of magnitude faster than any real melt's, and the glass has no hydrogen or pores, so a deposited film may be denser or lighter. This composition may crystallise, unmix or lose nitrogen when it is really melted.", "check_against_measurements": "None of these values has been checked against measurements.", "atoms_in_the_cell": {"La": 14, "N": 19, "O": 29, "Si": 12, "Ta": 5}, "shows_crystalline_order": false, "formation_energy_ev_per_atom": -2.512, "r2scan_gap_ev": 2.967, "hse06_gap_ev": 3.824, "relaxation": {"converged": true, "steps": 13, "energy_change_ev": -0.423, "largest_force_left_ev_per_angstrom": 0.034}, "structure_from_the_learned_potential": {"cubic_cell_side_angstrom": 10.506, "positions_angstrom": {"La": [[5.417, 5.178, 0.489], [5.97, 8.78, 1.548], [6.565, 4.373, 6.752], [2.164, 0.134, 6.93], [2.332, 9.796, 0.569], [9.344, 2.274, 5.469], [8.571, 9.01, 7.803], [5.686, 0.693, 5.65], [9.283, 4.766, 9.087], [0.269, 3.681, 2.24], [9.683, 7.13, 1.485], [2.718, 7.516, 3.769], [2.474, 3.609, 8.913], [3.366, 6.887, 7.251]], "N": [[0.669, 4.123, 4.663], [6.846, 6.575, 1.784], [1.529, 7.595, 10.4], [8.473, 9.355, 2.202], [0.228, 0.578, 1.256], [8.916, 5.685, 3.617], [3.479, 4.623, 6.841], [1.064, 8.413, 7.717], [1.399, 1.334, 3.861], [9.149, 1.772, 2.968], [8.948, 1.025, 9.972], [3.948, 2.667, 4.462], [7.11, 7.692, 4.261], [1.337, 6.665, 5.475], [9.002, 4.579, 6.49], [6.512, 8.585, 9.269], [6.231, 6.807, 6.977], [5.211, 3.388, 2.133], [3.653, 0.81, 2.192]], "O": [[9.593, 7.303, 9.325], [9.582, 4.997, 0.82], [6.455, 10.155, 3.674], [3.541, 0.112, 4.896], [4.688, 10.245, 10.374], [1.163, 8.991, 2.567], [0.466, 2.917, 10.159], [6.798, 9.27, 6.254], [1.007, 9.355, 5.233], [9.516, 7.561, 6.108], [7.022, 5.718, 9.205], [4.517, 7.911, 5.315], [9.081, 10.039, 4.639], [8.877, 0.897, 7.385], [7.053, 2.467, 5.615], [6.14, 5.006, 4.122], [4.328, 9.918, 7.788], [4.64, 6.641, 9.175], [3.507, 5.07, 3.898], [1.072, 5.721, 8.501], [7.634, 3.036, 8.568], [6.542, 0.634, 8.503], [1.38, 6.121, 2.137], [6.659, 0.962, 1.094], [4.358, 2.665, 10.047], [1.839, 2.454, 6.746], [2.916, 5.094, 0.27], [3.663, 7.406, 1.485], [1.323, 0.645, 9.271]], "Si": [[7.831, 9.278, 3.855], [2.377, 6.498, 0.873], [7.977, 1.474, 8.641], [4.77, 4.037, 3.626], [3.121, 1.236, 3.772], [7.252, 6.166, 3.384], [6.163, 7.023, 8.66], [0.133, 1.3, 10.2], [0.579, 8.033, 6.106], [5.478, 9.926, 8.954], [0.706, 7.267, 8.965], [6.121, 7.875, 5.679]], "Ta": [[0.188, 10.479, 3.318], [9.985, 5.611, 5.229], [8.551, 0.712, 1.504], [4.92, 1.784, 1.114], [2.5, 3.778, 5.437]]}}, "structure_relaxed_by_dft": {"cubic_cell_side_angstrom": 10.506, "positions_angstrom": {"La": [[5.473, 5.055, 0.344], [5.916, 8.638, 1.541], [6.478, 4.354, 6.749], [2.07, 0.143, 6.884], [2.315, 9.801, 0.541], [9.246, 2.268, 5.354], [8.688, 9.009, 7.743], [5.68, 0.627, 5.686], [9.291, 4.73, 9.038], [0.176, 3.738, 2.213], [9.742, 7.176, 1.422], [2.693, 7.566, 3.834], [2.459, 3.633, 8.914], [3.528, 6.983, 7.316]], "N": [[0.585, 4.026, 4.594], [6.722, 6.458, 1.776], [1.513, 7.577, 10.473], [8.423, 9.317, 2.114], [0.247, 0.594, 1.186], [8.9, 5.654, 3.547], [3.622, 4.68, 7.005], [1.155, 8.309, 7.786], [1.312, 1.244, 3.968], [9.086, 1.71, 2.863], [8.92, 0.955, 9.903], [3.785, 2.858, 4.494], [7.148, 7.674, 4.212], [1.504, 6.31, 5.644], [8.918, 4.515, 6.425], [6.644, 8.649, 9.212], [6.169, 6.84, 6.965], [5.136, 3.427, 2.164], [3.554, 0.928, 2.264]], "O": [[9.615, 7.313, 9.326], [9.549, 5.039, 0.763], [6.525, 10.197, 3.707], [3.502, 0.268, 4.991], [4.711, 10.182, 10.398], [1.099, 9.002, 2.557], [0.367, 2.922, 10.067], [6.911, 9.25, 6.23], [1.277, 9.003, 5.311], [9.669, 7.409, 6.123], [7.096, 5.763, 9.142], [4.59, 8.039, 5.242], [9.2, 9.931, 4.543], [8.821, 0.92, 7.329], [6.962, 2.46, 5.612], [6.123, 4.996, 4.16], [4.318, 9.863, 7.804], [4.756, 6.791, 9.292], [3.545, 5.24, 3.965], [1.054, 5.653, 8.604], [7.576, 3.038, 8.631], [6.463, 0.691, 8.48], [1.4, 6.115, 2.182], [6.637, 1.052, 1.123], [4.319, 2.658, 10.102], [1.859, 2.637, 6.713], [3.017, 5.167, 0.292], [3.613, 7.523, 1.564], [1.282, 0.646, 9.197]], "Si": [[7.862, 9.267, 3.8], [2.411, 6.519, 0.938], [7.927, 1.474, 8.603], [4.709, 4.117, 3.649], [3.043, 1.369, 3.858], [7.23, 6.105, 3.36], [6.25, 7.082, 8.652], [0.099, 1.304, 10.136], [0.76, 7.748, 6.222], [5.49, 9.925, 8.962], [0.738, 7.214, 9.034], [6.175, 7.892, 5.641]], "Ta": [[0.152, 0.036, 3.175], [9.943, 5.494, 5.188], [8.482, 0.662, 1.418], [4.872, 1.829, 1.191], [2.463, 4.129, 5.529]]}}, "run_times": ["a learned potential's quench at 7 K/ps in LAMMPS, 4 melts to a run, 4 runs (399 to 402 atoms): 2,717 to 3,139 s each on 4 vCPUs (AMD EPYC, Intel Xeon).", "a learned potential's quench of 6 small cells in LAMMPS (79 atoms): 207 s on 4 vCPUs (AMD EPYC).", "r²SCAN relaxation, 6 runs (79 to 81 atoms): 49 to 252 s each on 16 vCPUs (AMD EPYC, Intel Xeon).", "r²SCAN single point, 6 runs (79 to 81 atoms): 7 to 21 s each on 16 vCPUs (AMD EPYC, Intel Xeon).", "HSE06 single point, 6 runs (79 to 81 atoms): 16 to 39 s each on 16 vCPUs (AMD EPYC, Intel Xeon)."]}